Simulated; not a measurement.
{"material": "Fm-3m HfN(100) on Pmc2₁ AlInN₂(010) [wurtzite (10-10)]", "family": "metals on semiconductors and insulators", "design": {"substrate": "AlInN2", "film": "HfN", "fit": 1}, "method": "One abrupt interface between two stoichiometric slabs in vacuum, at 0 K, with the film strained to the substrate. Indices are on the axes of each space group's standard setting. Each crystal was relaxed beforehand in r²SCAN+rVV10 in VASP. The learned potential PET-MAD ranked its faces and endings, and with D3 chose the arrangement, and but for magnetic metals and some other magnets set the film's thinning and inner displacements and each slab's far face, which DFT holds as they are. r²SCAN+rVV10 in our DFT code (PAW, 480 eV, dipole correction) relaxed up to 6 Å on each side of the interface, and the same atoms of each slab alone, for up to three pairs of endings. The values are those of the pair with the highest work of separation less the cost of its two cuts, which is the potential's less what the bare slabs gain in DFT. Band edges are those of the unstrained bulk crystals in HSE06, plus any spin–orbit shift from r²SCAN in VASP, lined up by the atoms' potentials in each slab's middle, and followed to the interface along any field there.", "check_against_measurements": {"summary": "The barriers were compared with published measurements on 249 pairs, whatever face was measured and with a pair's two barriers related by its measured gap, and were 0.45 eV off for electrons and 0.53 for holes (root mean square), with the largest misses on wide gaps. Their differences between two substrates under one metal beat predicting none, though for electrons only narrowly without the gaps of over 5 eV, but those between two metals on one substrate didn't: they were 0.44 eV off against 0.38, though 70% of those measured at 0.2 eV or more had the right sign. The works were compared with those of 62 pairs, mostly from liquid drops on ceramics or glass and then raised by 28% (the median by which the solid metals' calculated surface energies exceed their liquids' measured surface tensions), and were 0.76 J/m² too high on average, most of all on nitrides, SiC and diamond, and their differences were worse than predicting none (1.04 against 0.54 J/m²). The dipole is unchecked. Where two metals' barriers were calculated to differ by 0.65 eV or more, the measured difference was typically a third of that, so a ranking of metals is the calculation's, and may not hold in real contacts. The 25 electron barriers that were calculated at 0.6 eV or less, with 1.5 eV or more for holes, were 0.5 eV too low on average. About a fifth of the library was added after this comparison: most of its magnets, ordered alloys and semimetals, every crystal of over 24 atoms, and those with Pr, Nd or a noble gas. Eleven electron barriers with those metals, seven of them Cr's, were then 0.77 eV off, or 0.43 without Cr on BN, which was 2.2 eV too low. Three more were stopped unfinished.", "properties": {"electron barrier": {"bar": "missed, with an error in a change of substrate of 0.63 eV, against a bar of 0.40 and 1.31 for predicting no change", "least_change_taken_as_resolved": "0.65 eV"}, "hole barrier": {"bar": "missed, with an error in a change of substrate of 0.80 eV, against a bar of 0.40 and 1.71 for predicting no change", "least_change_taken_as_resolved": "0.8 eV"}}, "failed": {"a barrier's change between two metals on one substrate": "an error of 0.44 eV, against a bar of 0.40 and 0.38 for predicting no change", "work of separation": "an error in a change of 1.04 J/m², against a bar of 0.45 and 0.54 for predicting no change"}}, "known_limit": "Against measurements of liquid metals on crystals with a gap, this method's works of separation did worse than predicting no change. They are those of ideal, clean faces, and can be many times the measured ones, above all on diamond, SiC and nitrides.", "warnings": ["Under this face, AlInN₂'s ordered cell has planes with unlike shares of In and Al, where a random alloy's are alike. So its bare levels and the values belong to this ordering and ending, and needn't be the alloy's.", "AlInN₂ is a small ordered cell, which stands for a crystal whose mixed atoms are usually disordered. Its gap and band edges may differ from a random one's by a few tenths of an eV.", "Nothing tests how far the two crystals would react in time, or whether this interface could be grown. Other faces, endings or oxygen contents can give very different values."], "substrate": {"formula": "AlInN2", "space_group": "Pmc2_1", "lattice_lengths_A": [3.288, 5.762, 5.368], "face": "(010)", "cells_in_the_ending": 1, "outer_planes_before_relaxing": "InN, AlN at 1.0 Å, AlN at 2.7 Å", "on_the_relaxed_bare_face": "each element's outermost atom lies at a depth of 0.0 Å for N, 0.1 Å for In and 0.8 Å for Al", "hse06_gap_eV": 2.51, "r2scan_rvv10_gap_without_spin_orbit_coupling_eV": 1.75, "spin_orbit_coupling_included": true, "bare_ionisation_energy_eV": 6.04, "bare_electron_affinity_eV": 3.53}, "film": {"formula": "HfN", "space_group": "Fm-3m", "lattice_lengths_A": [4.514, 4.514, 4.514], "face": "(100)", "cells_in_the_ending": 1, "outer_planes_before_relaxing": "HfN, HfN at 2.3 Å", "on_the_relaxed_bare_face": "each element's outermost atom lies at a depth of 0.0 Å for N and 0.2 Å for Hf", "note": "The lattice lengths are the unstrained crystal's, and the bare levels the strained film's.", "bare_work_function_eV": 2.24}, "fit": "5 cells of HfN(100) on 3 of AlInN₂(010), with [011] along [100], in 53.0 Å² and 156 atoms; the film is strained by +3.0% and +0.9% in the plane and −0.4% along its normal", "values": {"electron_barrier_eV": 0.45, "hole_barrier_eV": 2.07, "work_of_separation_J_per_m2": 2.52, "shortest_distance_across_A": 2.08, "interface_dipole_eV": -1.73}, "standard_errors": {}, "definitions": {"electron_barrier_eV": "The substrate's conduction edge less the Fermi level.", "hole_barrier_eV": "The Fermi level less the substrate's valence edge.", "work_of_separation_J_per_m2": "The energy to part the interface into two relaxed slabs, with the film still strained.", "shortest_distance_across_A": "The shortest distance between an atom of the substrate and one of the film.", "interface_dipole_eV": "How far joining raises the film's levels against the substrate's, from where a common vacuum level puts them."}, "search": ["the learned potential PET-MAD, with D3's dispersion, relaxed 32 placings, and has a work of separation of 2.36 J/m² for this one", "AlInN₂ ends, before relaxing and in one cell of its face, in InN, AlN at 1.0 Å, AlN at 2.7 Å", "HfN ends, before relaxing and in one cell of its face, in HfN, HfN at 2.3 Å", "AlInN₂'s indices are on its ordered cell's axes, and its (010) is the (10-10) face of its parent wurtzite"], "other_endings": [], "bonding": "shortest distance across 2.08 Å (Hf–N, the film's atom first); contacts within 1.17 times their covalent radii and 0.7 Å of both atoms' shortest: Hf–N 5.7 per nm² at 2.08–2.20 Å, Hf–In 3.8 per nm² at 2.80–2.81 Å", "structure": {"cell_A": [[3.288, 0.0, 0.0], [0.0, 16.105, 0.0], [0.0, 0.0, 48.0]], "symbols": "In N Al N N Al N In In N Al N N Al N In In N Al N N Al N In In N Al N N Al N In In N Al N N Al N In In N Al N N Al N In In N Al N N Al N In In N Al N N Al N In In N Al N N Al N In In N Al N N Al N In In N Al N N Al N In In N Al N N Al N In Hf N Hf N Hf N Hf N Hf N Hf N Hf N Hf N Hf N Hf N Hf N Hf N Hf N Hf N Hf N Hf N Hf N Hf N Hf N Hf N Hf N Hf N Hf N Hf N Hf N Hf N Hf N Hf N Hf N Hf N", "substrate_atoms": 96, "positions_from_the_learned_potential_A": [[3.29, 5.17, 6.74], [3.29, 3.13, 6.58], [1.64, 2.66, 7.36], [1.64, 0.78, 7.6], [1.64, 3.48, 9.13], [1.64, 5.35, 9.34], [3.29, 0.51, 10.16], [3.29, 2.69, 10.22], [0.0, 5.36, 12.25], [0.0, 3.18, 12.33], [1.64, 2.67, 13.2], [1.64, 0.8, 13.35], [1.64, 3.48, 14.89], [1.64, 5.36, 15.05], [0.0, 0.5, 15.91], [0.0, 2.68, 15.99], [0.0, 5.36, 18.02], [0.0, 3.18, 18.1], [1.64, 2.67, 18.96], [1.64, 0.8, 19.11], [1.64, 3.48, 20.66], [1.64, 5.36, 20.81], [0.0, 0.5, 21.67], [0.0, 2.68, 21.75], [0.0, 5.39, 23.8], [0.0, 3.17, 23.82], [1.65, 2.69, 24.69], [1.65, 0.82, 25.04], [1.65, 3.62, 26.26], [1.65, 5.43, 26.6], [0.0, 15.9, 27.78], [0.01, 2.97, 27.45], [3.29, 10.54, 6.74], [3.29, 8.5, 6.58], [1.64, 8.03, 7.36], [1.64, 6.15, 7.6], [1.64, 8.84, 9.13], [1.64, 10.71, 9.34], [3.29, 5.88, 10.16], [3.29, 8.06, 10.22], [0.0, 10.73, 12.25], [0.0, 8.55, 12.33], [1.64, 8.04, 13.2], [1.64, 6.16, 13.35], [1.64, 8.85, 14.89], [1.64, 10.73, 15.05], [0.0, 5.87, 15.91], [0.0, 8.05, 15.99], [0.0, 10.73, 18.02], [0.0, 8.55, 18.1], [1.64, 8.04, 18.96], [1.64, 6.16, 19.11], [1.64, 8.85, 20.66], [1.64, 10.73, 20.81], [0.0, 5.87, 21.67], [0.0, 8.05, 21.75], [0.0, 10.73, 23.78], [0.0, 8.58, 23.83], [1.65, 8.11, 24.68], [1.65, 6.24, 24.91], [1.65, 8.99, 26.33], [1.65, 10.85, 26.65], [0.0, 5.77, 27.63], [0.0, 8.25, 27.51], [3.29, 15.91, 6.74], [3.29, 13.87, 6.58], [1.64, 13.4, 7.36], [1.64, 11.52, 7.6], [1.64, 14.21, 9.13], [1.64, 16.08, 9.34], [3.29, 11.25, 10.16], [3.29, 13.43, 10.22], [0.0, 16.1, 12.25], [0.0, 13.92, 12.33], [1.64, 13.41, 13.2], [1.64, 11.53, 13.35], [1.64, 14.22, 14.89], [1.64, 16.09, 15.05], [0.0, 11.24, 15.91], [0.0, 13.42, 15.99], [0.0, 16.1, 18.02], [0.0, 13.92, 18.1], [1.64, 13.41, 18.96], [1.64, 11.53, 19.11], [1.64, 14.22, 20.66], [1.64, 16.09, 20.81], [0.0, 11.24, 21.67], [0.0, 13.42, 21.75], [0.0, 0.04, 23.82], [0.0, 13.95, 23.79], [1.65, 13.39, 24.56], [1.64, 11.55, 24.89], [1.65, 14.19, 26.19], [1.65, 15.98, 26.69], [3.29, 11.44, 27.66], [0.0, 13.57, 27.26], [1.65, 7.22, 41.24], [0.01, 8.83, 41.42], [0.01, 8.83, 39.09], [1.65, 7.22, 39.12], [1.65, 7.22, 36.85], [0.0, 8.83, 36.85], [0.0, 8.85, 34.63], [1.65, 7.22, 34.64], [1.65, 7.17, 32.41], [0.01, 8.81, 32.41], [0.0, 8.81, 30.28], [1.65, 7.14, 30.23], [1.65, 4.0, 41.24], [0.01, 5.61, 41.42], [0.01, 5.61, 39.09], [1.65, 4.0, 39.12], [1.65, 4.0, 36.85], [0.0, 5.61, 36.85], [0.0, 5.6, 34.65], [1.65, 4.0, 34.62], [1.65, 4.05, 32.37], [0.01, 5.6, 32.37], [0.01, 5.66, 29.72], [1.65, 4.08, 30.18], [1.65, 0.78, 41.24], [0.01, 2.39, 41.42], [0.01, 2.39, 39.09], [1.65, 0.78, 39.12], [1.65, 0.78, 36.85], [0.0, 2.39, 36.85], [0.0, 2.37, 34.62], [1.65, 0.76, 34.63], [1.65, 0.75, 32.38], [0.01, 2.41, 32.37], [3.28, 2.4, 30.21], [1.65, 0.83, 30.18], [1.65, 13.66, 41.24], [0.01, 15.27, 41.42], [0.01, 15.27, 39.09], [1.65, 13.66, 39.12], [1.65, 13.66, 36.85], [0.0, 15.27, 36.85], [0.0, 15.26, 34.59], [1.65, 13.66, 34.55], [1.65, 13.66, 32.23], [0.01, 15.26, 32.25], [0.01, 15.4, 29.79], [1.65, 13.64, 29.95], [1.65, 10.44, 41.24], [0.01, 12.05, 41.42], [0.01, 12.05, 39.09], [1.65, 10.44, 39.12], [1.65, 10.44, 36.85], [0.0, 12.05, 36.85], [0.0, 12.07, 34.58], [1.65, 10.45, 34.63], [1.65, 10.48, 32.39], [0.01, 12.07, 32.23], [0.0, 11.9, 29.8], [1.65, 10.39, 30.16]], "relaxed_positions_A": [[3.29, 5.17, 6.74], [3.29, 3.13, 6.58], [1.64, 2.66, 7.36], [1.64, 0.78, 7.6], [1.64, 3.48, 9.13], [1.64, 5.35, 9.34], [3.29, 0.51, 10.16], [3.29, 2.69, 10.22], [0.0, 5.36, 12.25], [0.0, 3.18, 12.33], [1.64, 2.67, 13.2], [1.64, 0.8, 13.35], [1.64, 3.48, 14.89], [1.64, 5.36, 15.05], [0.0, 0.5, 15.91], [0.0, 2.68, 15.99], [0.0, 5.36, 18.02], [0.0, 3.18, 18.1], [1.64, 2.67, 18.96], [1.64, 0.8, 19.11], [1.64, 3.48, 20.66], [1.64, 5.36, 20.81], [0.0, 0.5, 21.67], [0.0, 2.68, 21.75], [0.0, 5.39, 23.82], [0.0, 3.17, 23.82], [1.65, 2.7, 24.69], [1.65, 0.83, 25.06], [1.65, 3.64, 26.26], [1.65, 5.44, 26.62], [0.0, 15.87, 27.81], [0.0, 2.98, 27.44], [3.29, 10.54, 6.74], [3.29, 8.5, 6.58], [1.64, 8.03, 7.36], [1.64, 6.15, 7.6], [1.64, 8.84, 9.13], [1.64, 10.71, 9.34], [3.29, 5.88, 10.16], [3.29, 8.06, 10.22], [0.0, 10.73, 12.25], [0.0, 8.55, 12.33], [1.64, 8.04, 13.2], [1.64, 6.16, 13.35], [1.64, 8.85, 14.89], [1.64, 10.73, 15.05], [0.0, 5.87, 15.91], [0.0, 8.05, 15.99], [0.0, 10.73, 18.02], [0.0, 8.55, 18.1], [1.64, 8.04, 18.96], [1.64, 6.16, 19.11], [1.64, 8.85, 20.66], [1.64, 10.73, 20.81], [0.0, 5.87, 21.67], [0.0, 8.05, 21.75], [0.0, 10.73, 23.8], [0.0, 8.58, 23.82], [1.65, 8.12, 24.69], [1.65, 6.25, 24.92], [1.65, 9.0, 26.33], [1.65, 10.85, 26.69], [0.0, 5.78, 27.64], [0.0, 8.22, 27.51], [3.29, 15.91, 6.74], [3.29, 13.87, 6.58], [1.64, 13.4, 7.36], [1.64, 11.52, 7.6], [1.64, 14.21, 9.13], [1.64, 16.08, 9.34], [3.29, 11.25, 10.16], [3.29, 13.43, 10.22], [0.0, 16.1, 12.25], [0.0, 13.92, 12.33], [1.64, 13.41, 13.2], [1.64, 11.53, 13.35], [1.64, 14.22, 14.89], [1.64, 16.09, 15.05], [0.0, 11.24, 15.91], [0.0, 13.42, 15.99], [0.0, 16.1, 18.02], [0.0, 13.92, 18.1], [1.64, 13.41, 18.96], [1.64, 11.53, 19.11], [1.64, 14.22, 20.66], [1.64, 16.09, 20.81], [0.0, 11.24, 21.67], [0.0, 13.42, 21.75], [0.0, 0.04, 23.85], [0.0, 13.95, 23.79], [1.65, 13.4, 24.57], [1.65, 11.56, 24.92], [1.65, 14.21, 26.19], [1.65, 15.98, 26.73], [3.29, 11.46, 27.7], [0.0, 13.57, 27.25], [1.65, 7.22, 41.23], [0.01, 8.83, 41.42], [0.01, 8.83, 39.09], [1.65, 7.22, 39.11], [1.65, 7.22, 36.85], [0.0, 8.83, 36.85], [0.0, 8.85, 34.6], [1.65, 7.21, 34.66], [1.65, 7.17, 32.41], [0.0, 8.82, 32.37], [0.0, 8.84, 30.24], [1.65, 7.15, 30.25], [1.65, 4.0, 41.23], [0.01, 5.61, 41.42], [0.01, 5.61, 39.09], [1.65, 4.0, 39.11], [1.65, 4.0, 36.85], [0.0, 5.61, 36.85], [0.0, 5.6, 34.63], [1.65, 4.01, 34.64], [1.65, 4.05, 32.38], [0.0, 5.61, 32.37], [0.0, 5.66, 29.74], [1.65, 4.08, 30.19], [1.65, 0.78, 41.23], [0.01, 2.39, 41.42], [0.01, 2.39, 39.09], [1.65, 0.78, 39.11], [1.65, 0.78, 36.85], [0.0, 2.39, 36.85], [0.0, 2.38, 34.59], [1.65, 0.77, 34.65], [1.65, 0.75, 32.41], [0.0, 2.41, 32.34], [3.29, 2.39, 30.19], [1.65, 0.82, 30.2], [1.65, 13.66, 41.23], [0.01, 15.27, 41.42], [0.01, 15.27, 39.09], [1.65, 13.66, 39.11], [1.65, 13.66, 36.85], [0.0, 15.27, 36.85], [0.0, 15.28, 34.57], [1.65, 13.67, 34.59], [1.65, 13.66, 32.28], [0.0, 15.26, 32.26], [0.0, 15.39, 29.83], [1.65, 13.65, 30.0], [1.65, 10.44, 41.23], [0.01, 12.05, 41.42], [0.01, 12.05, 39.09], [1.65, 10.44, 39.11], [1.65, 10.44, 36.85], [0.0, 12.05, 36.85], [0.0, 12.05, 34.56], [1.65, 10.45, 34.66], [1.65, 10.48, 32.42], [0.0, 12.07, 32.23], [0.0, 11.93, 29.85], [1.65, 10.41, 30.18]], "largest_force_eV_per_A": 0.051}, "run_times": ["structure search with the learned potential PET-MAD and D3 (156 atoms): 221 s on 16 vCPUs (AMD EPYC).", "r²SCAN+rVV10 potentials and edges of a bulk crystal in our DFT code (8 atoms): 5 s on 16 vCPUs (AMD EPYC).", "HSE06 band edges of a bulk crystal in our DFT code (8 atoms): 9 s on 16 vCPUs (AMD EPYC).", "r²SCAN+rVV10 relaxation of a slab in our DFT code, 3 runs (60 to 156 atoms): 66 to 739 s each on 16 vCPUs (AMD EPYC, Intel Xeon).", "r²SCAN+rVV10 single point of a slab in our DFT code, 3 runs (60 to 156 atoms): 53 to 431 s each on 16 vCPUs (AMD EPYC, Intel Xeon)."]}